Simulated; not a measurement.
{"property": "how strain changes a point defect's energies", "host": "zinc-blende InP", "formula": "InP", "defect": "C on a site of P paired with Si on a site of In", "symbol": "C_P–Si_In", "method": "Plane-wave PAW DFT, in a supercell of 256 sites with one k-point away from Γ, Gaussian smearing of 0.01 eV and no symmetry, at 0 K and without vibrations, dispersion or spin–orbit coupling. Each charge starts from its own lowest site, structure and spin, which a search of many sites, rebonded shapes and random moves had found in r²SCAN and HSE06, without strain and with an older build. HSE06 relaxed the atoms to 0.005 eV/Å without strain, and to 0.01 at each strain of the series. DD-r²SCAN and r²SCAN each moved the atoms again, without strain. Each method has its own lattice and elastic constants, and its cutoff's middle is 390 eV in HSE06, 450 eV in DD-r²SCAN and 450 eV in r²SCAN. DD-r²SCAN is a dielectric-dependent global hybrid on r²SCAN, whose 10.3% of exact exchange is the inverse of r²SCAN's optical permittivity. Each relaxed cell was searched for lower electronic states. A strained one starts from the unstrained structure and magnetic order, so another form may come lower under strain. Dipoles come from the stress less the perfect supercell's, averaged over the defect's own symmetry.", "known_error": "Against measurements, and as a share of their mean size, HSE06 missed the volumes of 12 dopants in Si, Ge, GaAs and diamond by 20% on average, the pressure shifts of 16 levels in Si, Ge, GaAs and InP by 19%, and the traceless dipoles of 6 defects in Si and diamond by 26%, with every clear sign right. Most of those levels' shifts are largely the band's own. No other host was checked, and so no oxide or nitride.", "definitions": "Strain and stress are positive in tension. The conventional cell's a lies along x and its b in the plane of x and y, and tensors are listed as xx, yy, zz, yz, xz and xy. The elastic dipole is minus the formation energy's slope in the strain, with the atoms' chemical potentials fixed. The relaxation volume is that energy's slope in the pressure, where 1 Å³ is 6.24 meV/GPa. It's the crystal's change of volume at a fixed number of sites. An atom's listed neighbours are only its nearest, and may leave out bonds that are over about a tenth longer. Under biaxial strain the crystal is a film on the named plane with a free face, and under uniaxial stress a bar along the named direction with free sides, both by linear elasticity. Slopes are for the printed orientation under each equivalent plane or direction. The series takes at each sign the one that lowers the energy most, as if the defect could turn.", "notes": [], "host_crystal": {"space_group": "F-43m", "a_b_c_Å": {"HSE06": [5.902, 5.902, 5.902], "DD-r²SCAN": [5.892, 5.892, 5.892], "r²SCAN": [5.907, 5.907, 5.907]}, "volume_per_atom_Å3": {"HSE06": 25.7, "DD-r²SCAN": 25.57, "r²SCAN": 25.76}, "bulk_modulus_GPa": {"HSE06": 69, "DD-r²SCAN": 71, "r²SCAN": 68}, "elastic_constants_in_HSE06_GPa": {"C11": 100, "C12": 54, "C44": 47}, "band_gap_eV": {"HSE06": 1.36, "DD-r²SCAN": 1.53, "r²SCAN": 1.03}, "gap_under_pressure_meV_per_GPa": {"HSE06": 88.5, "DD-r²SCAN": 87.7, "r²SCAN": 85.5}}, "states": [{"charge": 0, "net_spin_μB": 0, "structure_in_HSE06": {"point_group_within_0.04_Å": "3m", "in_words": "One Si has 1 C at 1.89 Å and 3 P at 2.36 Å, and lies 0.34 Å from a site of In, which in the perfect crystal has 4 neighbours at a mean 2.56 Å. One C has 1 Si at 1.89 Å and 3 In at 2.29 Å, and lies 0.33 Å from a site of P, which in the perfect crystal has 4 neighbours at a mean 2.56 Å. The host's other largest moves are In by 0.40 Å, In by 0.40 Å, In by 0.40 Å and P by 0.33 Å.", "nearest_atoms_Å": ["Si 0.54 -0.54 -0.54", "C -0.54 0.54 0.54", "In -1.94 1.94 -0.62", "In 0.62 1.94 1.94", "In -1.94 -0.62 1.94", "P -0.61 -2.00 -2.00", "P 2.00 0.61 -2.00", "P 2.00 -2.00 0.61"]}, "Bader_charges_and_volumes_in_HSE06": "Si +2.11 e and 9.5 Å³; C -1.79 e and 19.8 Å³; the perfect host's In +0.99 e and 21.4 Å³; the perfect host's P -0.99 e and 30.0 Å³", "elastic_dipole_eV": {"HSE06": [-18.5, -18.5, -18.5, -1.0, 1.0, 1.0], "DD-r²SCAN": [-18.6, -18.6, -18.6, -1.0, 1.0, 1.0], "r²SCAN": [-18.0, -18.0, -18.0, -0.9, 0.9, 0.9]}, "relaxation_volume_Å3": {"HSE06": -42.8, "DD-r²SCAN": -41.9, "r²SCAN": -42.3}, "slopes_of_the_formation_energy": {"meV_per_%_of_biaxial_strain": {"(0 0 1), (0 1 0), (1 0 0)": {"HSE06": 172, "DD-r²SCAN": 169, "r²SCAN": 164}}, "meV_per_%_of_strain_under_uniaxial_stress": {"[1 1 0], [0 1 -1], [1 0 1]": {"HSE06": 75, "DD-r²SCAN": 74, "r²SCAN": 72}, "[1 -1 0], [1 0 -1], [0 1 1]": {"HSE06": 95, "DD-r²SCAN": 94, "r²SCAN": 91}}}}], "agreement_of_the_methods": "Each of the defect's volumes and slopes has 3 methods. Of the 4 that aren't close to zero, they agree on every sign, and their range is a median 5% of the largest size.", "series_in_HSE06": {"hydrostatic_pressure": {"volume_change_%": [-1.5, 0.0, 1.5], "pressure_GPa": [1.08, 0.0, -1.0], "band_gap_eV": [1.456, 1.364, 1.272], "charge_0": {"change_in_formation_energy_meV": [-284, 0, 272], "mean_distance_from_Si_to_its_1_nearest_C_Å": [1.879, 1.886, 1.893], "mean_distance_from_C_to_its_1_nearest_Si_Å": [1.879, 1.886, 1.893]}}, "biaxial_strain_on_(0 0 1)_unless_another_is_named": {"strain_%": [-2.0, -1.0, 0.0, 1.0, 2.0], "stress_GPa": [-2.05, -0.99, 0.0, 0.94, 1.82], "volume_change_per_unit_strain": 0.93, "band_gap_eV": [1.398, 1.384, 1.364, 1.24, 1.119], "charge_0": {"change_in_formation_energy_meV": [-349, -173, 0, 171, 339], "mean_distance_from_Si_to_its_1_nearest_C_Å": [1.876, 1.881, 1.886, 1.89, 1.895], "mean_distance_from_C_to_its_1_nearest_Si_Å": [1.876, 1.881, 1.886, 1.89, 1.895]}}, "uniaxial_stress_along_[1 1 0]_unless_another_is_named": {"strain_%": [-1.0, 0.0, 1.0], "stress_GPa": [-0.97, 0.0, 0.94], "volume_change_per_unit_strain": 0.46, "band_gap_eV": [1.339, 1.364, 1.302], "charge_0": {"direction": ["[1 -1 0]", null, "[1 1 0]"], "change_in_formation_energy_meV": [-95, 0, 75], "mean_distance_from_Si_to_its_1_nearest_C_Å": [1.882, 1.886, 1.885], "mean_distance_from_C_to_its_1_nearest_Si_Å": [1.882, 1.886, 1.885]}}}, "run_times": ["HSE06 relaxation and search for lower states of the perfect supercell, in the DFT code (256 atoms): 72 s on one H200.", "HSE06 relaxation and search for lower states, in the DFT code (256 atoms): 73 s on one H100.", "HSE06 relaxations and searches for lower states under strain of the perfect supercell, in the DFT code, 4 runs (256 atoms): 112 to 225 s each on one H200.", "HSE06 relaxations and searches for lower states under strain, in the DFT code (256 atoms): 530 s on one H100.", "DD-r²SCAN relaxation and search for lower states of the perfect supercell, in the DFT code (256 atoms): 83 s on one H200.", "DD-r²SCAN relaxation and search for lower states, in the DFT code (256 atoms): 99 s on one H100.", "r²SCAN relaxation and search for lower states of the perfect supercell, in the DFT code (256 atoms): 167 s on 32 vCPUs (AMD EPYC).", "r²SCAN relaxation and search for lower states, in the DFT code (256 atoms): 349 s on 32 vCPUs (AMD EPYC 9755)."]}